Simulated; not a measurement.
{"formula": "CeReH9", "space_group": "P6_3/mmc", "property": "plasma frequency and Fermi velocity", "method": {"name": "r²SCAN", "program": "The DFT code and BoltzTraP2 26.3.1", "known_error": "In our tests on 28 metals, its plasma frequencies missed the measured ones by 13% in the median and were mostly too high, most of all in the magnets Fe and FeSn, at 1.7 and 2.6 times the measured."}, "notes": ["BoltzTraP2 interpolated the bands from 560 irreducible k-points. The sums over the Fermi surface are at 300 K, without spin–orbit coupling. The plasma frequency is Drude's, unscreened. All electrons are taken to have one mean free path λ, which isn't calculated. Correlations that make electrons heavier are left out.", "These are the figures of the magnetic order that is given, and can change much with that order.", "Where Ce's 4f states lie at the Fermi level, their correlation can make the real velocity and plasma frequency far lower.", "The remaining notes are on the crystal's structure and ground state.", "r²SCAN leaves the 4f electron of trivalent Ce at the Fermi level, which can make an insulator a metal. A partly filled 4f shell has several states in r²SCAN, and a calculation can end in one that is up to 0.1 eV per atom above the lowest.", "r²SCAN can give a metal moments that are too large, or that the real one lacks, and can choose the wrong order."], "caution": "Some of these results are doubtful; see the notes after them.", "structure": {"cell": {"a": 4.938, "c": 8.862}, "sites": [["Ce", "2a", 0, 0, 0], ["Re", "2c", "1/3", "2/3", 0.25], ["H", "6h", 0.1353, 0.2706, 0.25], ["H", "12k", 0.4751, 0.9502, 0.1141]], "relaxed_in": "r²SCAN", "starting_structure": "a guess, made by putting other elements into another crystal's structure, and relaxing or resizing it with learned potentials"}, "values": {"plasma_frequency_eV": 0.6, "rms_fermi_velocity_1e5_m_per_s": 0.81, "resistivity_times_mean_free_path_1e-16_ohm_m2": 124, "lowest_plasma_frequency_eV": 0.47, "highest_plasma_frequency_eV": 0.8, "resistivity_times_mean_free_path_along_best_axis_1e-16_ohm_m2": 75.2, "resistivity_times_mean_free_path_along_worst_axis_1e-16_ohm_m2": 182, "spin_polarisation_of_current_percent": -27}, "ground_state": {"method": "r²SCAN", "program": "dft", "energy_above_hull_meV_per_atom": 0, "magnetic_order": "ferromagnetic"}, "notes_on_the_results": {"notes": ["The plasma frequency is 0.47 eV in the ab plane and 0.80 along c, with a root mean square of 0.60.", "The resistivity times λ is 182 × 10⁻¹⁶ Ω m² in the ab plane and 75.2 along c, with a harmonic mean of 124.", "The mean plasma frequency is 0.36 eV for the majority spin and 0.48 eV for the minority spin, which add in squares. In these sums the two spins have 0.10 and 0.08 states per eV and atom, with root-mean-square velocities of 0.67 and 0.95 × 10⁵ m/s. With one relaxation time, the current's spin polarisation is 27%, in favour of the minority spin.", "In this method it has few carriers, whose number rests on a slight overlap of the bands, so these figures are only rough."]}, "run_times": {"this_property": ["r²SCAN single point with band energies, 7 runs (22 atoms, 600 k-points, spin-polarised): from 33 s (bands at 56 k-points) to 82 s (bands at 320 k-points) on 16 vCPUs (Intel Xeon), summing to 6.3 min.", "BoltzTraP2, band interpolation and Boltzmann transport, 4 runs (22 atoms): from 3 s (10 bands, 56 irreducible k-points) to 6 s (9 bands, 560 irreducible k-points) on 4 vCPUs (AMD EPYC), summing to 16 s.", "Together these used 1.7 vCPU-hours."]}}